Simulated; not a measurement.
{"material": "amorphous Si₉₂Sc₈ oxynitride with 9% N", "family": "silicate, aluminate and oxynitride glasses", "design": {"Al": 0, "Mg": 0, "Sr": 0, "La": 0, "Y": 0, "Sc": 8, "Ta": 0, "Ti": 0, "nitrogen": 9}, "nominal_atomic_percent": {"Si": 31.99, "Sc": 2.78, "O": 59.35, "N": 5.87}, "method": "One small cell of this glass, which a learned potential quenched from the melt. r²SCAN in the DFT code relaxed the atoms without spin, in a cell whose volume the potential had set, and HSE06 was run on the result. A gap lies between a cell's highest filled and lowest empty levels at Γ, so tail and defect states count. The formation energy is from the elements' crystals and O₂ and N₂ molecules, with no correction. The quench is many orders of magnitude faster than any real melt's, and the glass has no hydrogen or pores, so a deposited film may be denser or lighter. This composition may crystallise, unmix or lose nitrogen when it is really melted.", "check_against_measurements": "None of these values has been checked against measurements.", "atoms_in_the_cell": {"N": 5, "O": 47, "Sc": 3, "Si": 25}, "shows_crystalline_order": false, "formation_energy_ev_per_atom": -2.764, "r2scan_gap_ev": 3.945, "hse06_gap_ev": 5.192, "relaxation": {"converged": true, "steps": 6, "energy_change_ev": -0.107, "largest_force_left_ev_per_angstrom": 0.038}, "structure_from_the_learned_potential": {"cubic_cell_side_angstrom": 10.468, "positions_angstrom": {"N": [[3.884, 5.39, 5.014], [5.65, 3.85, 3.3], [10.095, 6.664, 0.205], [3.721, 9.11, 3.195], [7.587, 4.364, 7.451]], "O": [[7.726, 7.28, 1.525], [8.465, 9.642, 2.594], [5.792, 3.929, 9.075], [4.647, 10.191, 5.716], [0.092, 8.001, 2.429], [7.453, 2.103, 2.857], [5.02, 1.075, 2.791], [7.021, 8.13, 4.0], [6.01, 9.245, 1.798], [0.888, 5.218, 1.904], [6.591, 5.719, 4.433], [1.698, 6.159, 9.103], [2.985, 8.025, 5.659], [9.748, 6.034, 7.982], [2.18, 6.914, 3.59], [5.619, 7.39, 6.19], [3.913, 2.072, 9.484], [3.327, 4.732, 7.6], [8.803, 4.916, 1.955], [9.303, 4.653, 5.498], [4.605, 6.481, 2.681], [2.358, 7.386, 1.223], [10.434, 0.507, 9.744], [0.485, 10.301, 7.107], [4.056, 7.105, 8.488], [6.26, 1.446, 7.355], [10.308, 1.658, 5.362], [1.331, 5.676, 5.706], [1.992, 1.549, 0.6], [7.298, 10.257, 5.694], [2.154, 0.009, 5.051], [5.172, 3.479, 6.29], [7.795, 5.265, 10.154], [0.405, 8.438, 8.838], [3.698, 4.769, 10.134], [2.49, 3.118, 5.708], [5.448, 2.846, 0.906], [2.363, 10.355, 9.025], [3.981, 10.327, 0.659], [8.184, 6.876, 6.138], [10.188, 9.82, 4.426], [10.236, 2.782, 0.896], [5.801, 9.254, 7.861], [0.204, 0.256, 1.934], [10.153, 3.4, 3.438], [7.551, 2.636, 5.415], [6.503, 6.648, 8.55]], "Sc": [[8.328, 0.953, 4.523], [7.814, 3.979, 3.863], [0.656, 3.757, 5.198]], "Si": [[0.797, 10.004, 8.673], [8.574, 6.112, 0.792], [3.419, 9.447, 4.929], [3.115, 0.816, 10.148], [7.271, 8.524, 2.459], [5.862, 2.455, 2.447], [0.817, 6.829, 1.486], [10.235, 4.028, 1.977], [4.645, 3.408, 10.087], [5.451, 7.647, 7.803], [0.225, 6.824, 9.057], [6.896, 5.083, 8.833], [6.634, 2.962, 6.74], [3.68, 4.095, 6.142], [0.407, 1.277, 0.671], [3.215, 5.719, 8.847], [4.664, 10.106, 2.125], [3.304, 7.505, 2.592], [0.631, 0.254, 5.54], [8.773, 5.469, 6.778], [2.556, 6.502, 5.114], [10.084, 9.49, 2.806], [5.055, 5.301, 3.777], [6.886, 7.122, 5.234], [6.001, 10.413, 6.659]]}}, "structure_relaxed_by_dft": {"cubic_cell_side_angstrom": 10.468, "positions_angstrom": {"N": [[3.857, 5.39, 4.985], [5.673, 3.852, 3.291], [10.11, 6.655, 0.215], [3.732, 9.107, 3.174], [7.546, 4.397, 7.433]], "O": [[7.725, 7.221, 1.574], [8.468, 9.591, 2.604], [5.777, 3.949, 9.086], [4.654, 10.191, 5.694], [0.121, 7.998, 2.433], [7.459, 2.122, 2.846], [5.051, 1.062, 2.796], [6.949, 8.147, 4.011], [6.035, 9.24, 1.777], [0.911, 5.205, 1.938], [6.569, 5.73, 4.436], [1.675, 6.13, 9.055], [2.977, 8.029, 5.634], [9.716, 6.055, 7.984], [2.172, 6.907, 3.57], [5.594, 7.388, 6.202], [3.888, 2.088, 9.468], [3.366, 4.741, 7.585], [8.833, 4.884, 1.93], [9.294, 4.676, 5.5], [4.601, 6.483, 2.665], [2.375, 7.379, 1.209], [0.001, 0.494, 9.757], [0.535, 10.293, 7.112], [4.03, 7.122, 8.479], [6.235, 1.468, 7.357], [10.316, 1.645, 5.402], [1.318, 5.69, 5.723], [2.027, 1.481, 0.646], [7.293, 10.31, 5.697], [2.159, 0.02, 5.026], [5.172, 3.477, 6.25], [7.794, 5.273, 10.139], [0.425, 8.433, 8.844], [3.674, 4.77, 10.133], [2.479, 3.123, 5.704], [5.4, 2.838, 0.911], [2.395, 10.341, 9.034], [4.058, 10.344, 0.631], [8.164, 6.903, 6.138], [10.185, 9.83, 4.432], [10.298, 2.77, 0.913], [5.782, 9.275, 7.857], [0.175, 0.248, 1.949], [10.156, 3.385, 3.457], [7.544, 2.636, 5.416], [6.48, 6.671, 8.562]], "Sc": [[8.343, 0.994, 4.55], [7.788, 3.997, 3.869], [0.646, 3.747, 5.238]], "Si": [[0.83, 9.995, 8.678], [8.587, 6.087, 0.792], [3.42, 9.449, 4.916], [3.141, 0.81, 10.146], [7.265, 8.491, 2.47], [5.866, 2.451, 2.437], [0.843, 6.811, 1.507], [10.26, 4.005, 1.999], [4.626, 3.412, 10.081], [5.427, 7.663, 7.807], [0.218, 6.824, 9.054], [6.871, 5.106, 8.828], [6.621, 2.976, 6.731], [3.68, 4.098, 6.125], [0.436, 1.256, 0.687], [3.214, 5.719, 8.837], [4.692, 10.105, 2.113], [3.305, 7.499, 2.587], [0.649, 0.25, 5.546], [8.752, 5.493, 6.766], [2.53, 6.502, 5.106], [10.081, 9.474, 2.823], [5.044, 5.303, 3.769], [6.855, 7.123, 5.243], [5.986, 10.439, 6.658]]}}, "run_times": ["a learned potential's quench at 7 K/ps in LAMMPS, 4 melts to a run, 4 runs (397 to 402 atoms): 3,332 to 3,754 s each on 4 vCPUs (AMD EPYC, Intel Xeon).", "a learned potential's quench of 6 small cells in LAMMPS (78 atoms): 188 s on 4 vCPUs (AMD EPYC).", "r²SCAN relaxation, 6 runs (78 to 83 atoms): 40 to 66 s each on 16 vCPUs (Intel Xeon).", "r²SCAN single point, 6 runs (78 to 83 atoms): 6 to 20 s each on 16 vCPUs (Intel Xeon).", "HSE06 single point, 6 runs (78 to 83 atoms): 14 to 37 s each on 16 vCPUs (Intel Xeon)."]}